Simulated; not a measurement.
{"series": "Pairs of an interstitial Be with a defect on a site of Ga in wurtzite GaN, at the charge +2", "what_changes": "the partner", "about": "These values are gathered from the members' own records, and the series may have further members that aren't given here. A pair of members is compared in the methods that have both. The methods disagree on it if two put it in opposite orders, each by more than any stated margin, and it's otherwise too close to tell if one is within that margin. Signs are counted likewise. A percentage is null where the mean size is within the margin. Agreement between methods doesn't show that they're right.", "quantities": [{"quantity": "the relaxation volume with the Fermi level tied to the conduction band's edge, in Å³", "methods_and_checks": ["Plane-wave PAW DFT, from supercells' stresses, with each method on its own lattice. Against measurements, and as a share of their mean size, HSE06 missed the volumes of 12 dopants in Si, Ge, GaAs and diamond by 20% on average, the pressure shifts of 16 levels in Si, Ge, GaAs and InP by 19%, and the traceless dipoles of 6 defects in Si and diamond by 26%, with every clear sign right. Most of those levels' shifts are largely the band's own. No other host was checked, and so no oxide or nitride."], "members": [{"member": "B on a site of Ga", "HSE06": 10.4, "DD-r²SCAN": 10.3, "r²SCAN": 10.2}, {"member": "Fe on a site of Ga", "HSE06": 20.1, "DD-r²SCAN": 20.0, "r²SCAN": 19.8}, {"member": "In on a site of Ga", "HSE06": 26.3, "DD-r²SCAN": 26.0, "r²SCAN": 26.3}, {"member": "Mn on a site of Ga", "HSE06": 20.8, "DD-r²SCAN": 20.6, "r²SCAN": 20.4}, {"member": "Sc on a site of Ga", "HSE06": 24.6, "DD-r²SCAN": 24.4, "r²SCAN": 24.4}], "agreement": {"margin": 0.7, "all methods": {"on_each_member's_sign": {"agree": 5, "disagree": 0}, "on_each_pair's_order": {"agree": 9, "disagree": 0, "too_close_to_tell": 1}}, "DD-r²SCAN against HSE06": {"on_each_member's_sign": {"agree": 5, "disagree": 0}, "on_each_pair's_order": {"agree": 9, "disagree": 0, "too_close_to_tell": 1}, "mean_difference": -0.18, "mean_absolute_difference_as_percent_of_the_mean_size": 0.9, "mean_absolute_difference_in_changes_between_members_as_percent_of_their_mean_size": 1.4}, "r²SCAN against HSE06": {"on_each_member's_sign": {"agree": 5, "disagree": 0}, "on_each_pair's_order": {"agree": 9, "disagree": 0, "too_close_to_tell": 1}, "mean_difference": -0.22, "mean_absolute_difference_as_percent_of_the_mean_size": 1.1, "mean_absolute_difference_in_changes_between_members_as_percent_of_their_mean_size": 2.5}}}]}